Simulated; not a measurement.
{"reaction": "MoH2Cp2 + SiH(OSiH3)3 → MoH(Si(OSiH3)3)Cp2 + H2", "site": "SiH(OSiH3)3 stands for a hydride. The surface is silica.", "what": "Exchange. It breaks Mo–H and H–Si, and makes Mo–Si and H–H.", "abbreviations": {"Cp": "cyclopentadienyl, C5H5"}, "about": "In area-selective deposition, unwanted growth often starts at a few sites or flaws of the surface that should stay bare. This is one first reaction at such a site, of a precursor, a fragment of one, an inhibitor, a co-reactant or a by-product. The second reactant is a small molecule that stands for one site of a surface, and its other groups only cap the bonds that would go on into the solid. It's free in the gas, so it lacks the solid's stiffness, crowding and neighbouring sites, and a cap that bends round and binds can set a value or a trend. Each molecule is taken as a monomer, though some dimerise, as many of Al's do. The entropies and rates are those of two free molecules, so they don't give a chance of sticking to a surface. The reaction was listed by rule, so the same pair may react faster in another way, and its molecules may never have been made. A complex may be held by a cap, and needn't be the lowest. Formulas show which atoms were joined at the start, and no multiple bonds.", "method": {"program": "PySCF 2.15.1, in Gaussian basis sets with density fitting. Elements beyond Kr have scalar-relativistic core potentials, and lighter ones no relativity.", "search": "The learned potential OrbMol-v2 searched each molecule's shapes, conformers and spins. It sought the path from random guesses with the bonds half made, and by drawing the free molecules together, and followed each saddle down on both sides. Isomers of one complex are taken to interconvert freely.", "structures": "The lowest few forms of each molecule and the lowest path's saddles were relaxed in ωB97X-D3(BJ), in def2-TZVP with def2-SVP on C and H. So were that path's intermediates, and the reactants' complex and the deepest one where the potential binds them by over 34 kJ/mol, in one whole spin. That functional also gave the harmonic vibrations (by finite differences), the dipoles, the Mayer bond orders and the Hirshfeld charges, whose free atoms are spherical, spin-restricted Hartree–Fock ones.", "energies": "Single points on those structures in def2-TZVPD, with no counterpoise correction. ωB97M-V is the main method, and each molecule has the spin that is lowest in it. Open shells are unrestricted, and so is a singlet saddle, pair's complex or molecule with a partly filled d shell, where ωB97X-D3(BJ) finds that lower. Those states were tested for stability only in that functional, from which the others start. The d⁰ molecules of Cr, Ru and Os were tested too, unless a doubt says otherwise, but are taken as open shells only where all four functionals prefer that by 8 kJ/mol or more, since exact exchange favours it. Other singlet molecules are restricted and untested. r²SCAN has no exact exchange, and usually puts barriers too low. Spin–orbit coupling is left out, but for the levels of free O, OH and halogen atoms, which are from separate first-order PBE0 runs in our DFT code.", "thermal_terms": "Ideal gases at 1 bar, of rigid rotors with unscaled harmonic vibrations, each in one conformer. The entropy of modes under about 100 cm⁻¹ is damped by Grimme's formula. All the methods share these terms.", "rates": "Transition-state theory from the free reactants over each saddle, with Eckart's tunnelling. That is in series with their meeting, as hard spheres 5 Å across, and with the products' parting, by detailed balance with such a meeting (or for a single product, with its falling apart at kT/h). They're forward rates, in the limit of high pressure, with any complex in a steady state. An error of 10 kJ/mol changes one eightfold at 300 °C. The shared entropies' error can be tenfold too, and isn't in the spread."}, "known_errors": ["Against measurements on small molecules, ωB97M-V missed three of our five marks. Its reaction enthalpies are off by 7 kJ/mol on average (8%) in 27 cases with no transition metal, which passed, and by 20 (24%) in 14 with one, which missed. Its 16 rates of abstraction are off threefold on average, which passed. Its 12 other rates are off twentyfold, and their changes between like cases by 106%, which missed. The worst are its only two of transition metals: Ti(NMe2)4 with NH3 is ten million times too slow, for no known reason, and Fe(CO)4 with H2, which changes spin, 20,000 times too fast. Its 20 activation energies are off by 7 kJ/mol (42%), which missed. In that order CCSD(T), which lacks that Ti case, is off by 6%, 16%, elevenfold, eightfold and 21%. Four more cases have no calculated rate. Nearly all the rates are of silanes and germanes, and none is of Mo, W, Ru, Rh or Ir, nor of an exchange between centres, a silylation, an addition to an oxo or a transfer of O.", "In 47 random cases with a rate, most of them small, a separate search from other random starts gave one over ten times higher in 1 (2%), by 300,000 times, and over ten times lower in 2.", "DFT refines only the potential's lowest saddle for a stage, unless that fails. ", "No site's model was checked against a measurement on a surface. So a small difference between two sites may be chance."], "molecules": {"MoH2Cp2": {"spin": "singlet", "reacting_bonds": ["Mo–H 1.67 Å, order 0.84"], "charges_e": ["Mo +0.35"], "dipole_D": 1.38, "symmetry_number": 2}, "SiH(OSiH3)3": {"spin": "singlet", "reacting_bonds": ["H–Si 1.47 Å, order 0.97"], "dipole_D": 0.9, "symmetry_number": 3}, "MoH(Si(OSiH3)3)Cp2": {"spin": "singlet", "reacting_bonds": ["Mo–Si 2.45 Å, order 0.92"], "charges_e": ["Mo +0.32"], "dipole_D": 4.59, "symmetry_number": 1}, "H2": {"spin": "singlet", "reacting_bonds": ["H–H 0.76 Å, order 1.00"], "dipole_D": 0.0, "symmetry_number": 2}}, "reaction_enthalpy_at_298_K_kJ_mol": {"ωB97M-V": -52.4, "PW6B95-D3(BJ)": -58.9, "PBE0-D3(BJ)": -52.5, "r²SCAN-D4": -42.1, "range": "16.8 kJ/mol, 33% of their mean size", "signs": "agree"}, "of_which_zero_point_kJ_mol": -11.9, "reaction_entropy_at_298_K_J_mol_K": -76.6, "ωB97M-V_reaction_free_energy_at_1_bar_kJ_mol": {"100 °C": -23.9, "200 °C": -16.9, "300 °C": -10.3, "400 °C": -3.9}, "paths": [{"whole_spin": "singlet", "tries": 272, "path": "The lowest found. A lower one may exist.", "stages": [{"saddle_between": "the reactants' complex and the products' complex, by descents in DFT", "imaginary_mode_cm-1": "457i", "enthalpy_over_the_free_reactants_at_298_K_kJ_mol": {"ωB97M-V": 172.7, "PW6B95-D3(BJ)": 162.1, "PBE0-D3(BJ)": 165.9, "r²SCAN-D4": 167.4, "range": "10.6 kJ/mol, 6% of their mean size", "signs": "agree"}, "of_which_zero_point_kJ_mol": -9.1, "entropy_at_298_K_J_mol_K": -176.7, "parting": ["Mo–H 2.43 Å, order 0.15", "H–Si 2.67 Å, order 0.00"], "forming": ["Mo–Si 2.45 Å, order 0.89", "H–H 0.77 Å, order 0.86"], "other_bonds_between_the_two": ["Mo–H 2.74 Å, order 0.14", "H–Si 1.86 Å, order 0.28"], "charge_on_the_first_reactants_atoms_e": 0.2, "structure_Å": "Mo 0.00 0.00 0.00; C -0.24 -2.00 1.13; H -0.44 -2.02 2.20; C 1.05 -1.98 0.53; H 2.00 -2.01 1.05; C 0.86 -1.98 -0.89; H 1.66 -1.97 -1.63; C -0.53 -1.94 -1.17; H -0.99 -1.95 -2.15; C -1.21 -1.97 0.09; H -2.29 -2.05 0.22; C 2.54 0.63 -1.09; H 3.11 0.15 -1.89; C 2.81 0.57 0.25; H 3.62 0.01 0.73; C 1.72 1.25 0.95; H 1.72 1.47 2.02; C 0.94 1.96 -0.02; H 0.24 2.77 0.18; C 1.30 1.40 -1.30; H 0.97 1.77 -2.27; H -1.34 1.08 -1.71; H -0.53 0.49 1.53; Si -2.52 -0.09 3.77; H -1.60 -1.17 4.22; H -3.80 -0.21 4.51; H -1.89 1.23 4.06; O -2.81 -0.25 2.17; Si -2.25 0.53 0.81; H -1.53 1.77 -1.43; O -2.39 2.15 1.08; Si -3.67 3.10 1.48; H -4.34 2.58 2.70; H -3.17 4.47 1.74; H -4.66 3.14 0.37; O -3.46 0.19 -0.27; Si -4.97 -0.41 -0.03; H -5.68 0.32 1.05; H -4.90 -1.85 0.33; H -5.73 -0.27 -1.30"}], "lowest_complexes_found": [{"what": "the reactants' complex", "enthalpy_over_the_free_reactants_at_298_K_kJ_mol": {"ωB97M-V": -31.8, "PW6B95-D3(BJ)": -34.6, "PBE0-D3(BJ)": -30.4, "r²SCAN-D4": -26.2, "range": "8.4 kJ/mol, 27% of their mean size", "signs": "agree"}, "entropy_at_298_K_J_mol_K": -170.5, "parting": ["Mo–H 1.67 Å, order 0.80", "H–Si 1.47 Å, order 0.97"], "forming": ["Mo–Si 4.38 Å, order 0.03", "H–H 2.86 Å, order 0.00"], "charge_on_the_first_reactants_atoms_e": 0.08}]}], "rates": {"°C": [100, 200, 300, 400], "log10_rate_constant_cm3_per_molecule_and_s": {"ωB97M-V": [-39.8, -34.5, -31.0, -28.5], "PW6B95-D3(BJ)": [-38.3, -33.3, -30.0, -27.6], "PBE0-D3(BJ)": [-38.8, -33.7, -30.4, -27.9], "r²SCAN-D4": [-39.1, -33.9, -30.5, -28.0], "range": [1.5, 1.2, 1.0, 0.9]}, "ωB97M-V_log10_chance_per_collision": [-30.1, -24.9, -21.4, -18.9], "ωB97M-V_limited_at_300_°C_by": "a saddle", "ωB97M-V_tunnelling_factor_at_the_highest_saddle": [1.1, 1.1, 1.1, 1.0]}, "run_times": ["search over shapes, conformers and spins, with the learned potential OrbMol-v2, 3 runs (2 to 23 atoms): 12 to 127 s each on 4 vCPUs (AMD EPYC, Intel Xeon).", "ωB97X-D3(BJ) relaxations and vibrations, and single points in four functionals, in PySCF, 2 runs (17 to 23 atoms): 1,118 to 2,501 s each on 8 vCPUs (AMD EPYC).", "search over shapes, conformers and spins, with the learned potential OrbMol-v2 (38 atoms): 534 s on 16 vCPUs (AMD EPYC).", "ωB97X-D3(BJ) relaxations and vibrations, and single points in four functionals, in PySCF (38 atoms): 13,477 s on 32 vCPUs (AMD EPYC).", "ωB97X-D3(BJ) relaxations and vibrations, and single points in four functionals, in PySCF (2 atoms): 8 s on 4 vCPUs (AMD EPYC).", "search for a reaction's path, with the learned potential OrbMol-v2, 2 runs (40 atoms): 5,812 to 7,392 s each on 16 vCPUs (AMD EPYC).", "ωB97X-D3(BJ) saddle search and vibrations, and single points in four functionals, in PySCF (40 atoms): 23,573 s on 32 vCPUs (AMD EPYC).", "ωB97X-D3(BJ) relaxation of a complex, its vibrations, and single points in four functionals, in PySCF (40 atoms): 15,360 s on 32 vCPUs (Intel Xeon)."]}